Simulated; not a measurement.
{"formula": "SrSc5Al3", "space_group": "P6_3/mcm", "property": "magnetic ground state among collinear orders", "method": {"name": "r²SCAN", "program": "dft", "known_error": "On metals with no moment on V to Ni or in an f shell in our tests, it told rightly whether a magnet has a net moment or is an antiferromagnet in 4 of 7, gave moments to 7 of 18 that have no magnetic order, and made weak magnets' moments several times too large. Its competing phases and elements may have used any of our builds. Put on one zero, their energies agreed within 0.13 meV per atom in nine of ten, but about one magnetic run in fifty ended in another state."}, "notes": ["The moments are spins alone, and a site's is that within a sphere whose radius is about 0.4 of its atom's shortest bond.", "A label such as Sc1 counts that element's sites, in the structure's order.", "The polarisation is averaged over about 0.1 eV."], "caution": "Some of these results are doubtful; see the notes after them.", "values": {"magnetic_order": "ferromagnetic", "kind_of_order_is_decided_in_this_method": false, "net_moment_μB_per_formula_unit": 1.45, "magnetisation_T": 0.082, "site_moments_μB": {"Sc1": 0.29, "Sc2": 0.11}, "spin_polarisation_at_fermi_level_percent": 51, "list_of_orders": [{"order": "parallel spins", "energy_meV_per_magnetic_atom": 0}, {"order": "spins opposed in half of the Sc1–Sc1 pairs at 3.18 Å and none at 5.02 Å", "energy_meV_per_magnetic_atom": 5.6}, {"order": "spins opposed in none of the Sc1–Sc1 pairs at 3.18 Å and 1/3 at 5.02 Å", "energy_meV_per_magnetic_atom": 5.7}, {"order": "spins opposed in half of the Sc1–Sc1 pairs at 3.18 Å and 1/3 at 5.02 Å", "energy_meV_per_magnetic_atom": 7.8}]}, "structure": {"cell": {"a": 8.689, "c": 6.354}, "sites": [["Sc", "4d", "1/3", "2/3", 0], ["Sc", "6g", 0.3381, 0, 0.25], ["Sr", "2b", 0, 0, 0], ["Al", "6g", 0.6567, 0, 0.25]], "relaxed_in": "r²SCAN", "starting_structure": "a guess, made by putting other elements into a known structure and scaling its cell"}, "ground_state": {"method": "r²SCAN", "program": "dft", "energy_above_hull_meV_per_atom": 148}, "notes_on_the_results": {"notes": ["By their coarse meshes of k-points, the list's energies can be several meV off.", "The magnetic order is undecided, since the lowest states are too close to rank with confidence. One of them has opposed spins and no net moment, and the values are for another. DFT often gives a metal weak moments that the real one lacks, so this one's may not be real.", "This is the lowest state found from 13 collinear starts. The list's distances and energies, per magnetic atom, are from rougher runs with fewer k-points, on the structure relaxed from parallel spins. With the full k-points, and relaxed only where that promised a gain, the best other state of short period (spins opposed in none of the pairs at 3.18 Å and 1/3 at 5.02 Å) lies 5.4 meV per magnetic atom higher. An order that turns over less often, as with two layers up and two down, or unevenly, as with one spin in four, lies closer to parallel spins, at +2.4 meV per magnetic atom with the full k-points, but isn't counted as the best other state. The list leaves out further states, from +9.6 up. The atoms that count as magnetic here are 2/5 of the Sc."]}}